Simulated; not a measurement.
{"series": "Reactions of TiBr4 in the gas: insertion at Ti–Br", "what_changes": "the other molecule", "about": "These values are gathered from the members' own records, and the series may have further members that aren't given here. A pair of members is compared in the methods that have both. The methods disagree on it if two put it in opposite orders, each by more than any stated margin, and it's otherwise too close to tell if one is within that margin. Signs are counted likewise. A percentage is null where the mean size is within the margin. Agreement between methods doesn't show that they're right.", "quantities": [{"quantity": "the reaction's enthalpy at 298 K, in kJ/mol", "methods_and_checks": ["Single points in def2-TZVPD in PySCF, on ωB97X-D3(BJ) structures (or in a few cases ωB97X-V's) that the learned potential OrbMol-v2 proposed, with harmonic thermal terms. Each is one reaction of free molecules in the gas, which was listed by rule, and the pair may react faster in another way. Against measurements on small molecules, ωB97M-V missed three of our five marks. Its reaction enthalpies are off by 7 kJ/mol on average (8%) in 27 cases with no transition metal, which passed, and by 20 (24%) in 14 with one, which missed. Its 16 rates of abstraction are off threefold on average, which passed. Its 12 other rates are off twentyfold, and their changes between like cases by 106%, which missed. The worst are its only two of transition metals: Ti(NMe2)4 with NH3 is ten million times too slow, for no known reason, and Fe(CO)4 with H2, which changes spin, 20,000 times too fast. Its 20 activation energies are off by 7 kJ/mol (42%), which missed. In that order CCSD(T), which lacks that Ti case, is off by 6%, 16%, elevenfold, eightfold and 21%. Four more cases have no calculated rate. Nearly all the rates are of silanes and germanes, and none is of Mo, W, Ru, Rh or Ir, nor of an exchange between centres, a silylation, an addition to an oxo or a transfer of O."], "members": [{"member": "TiBr4 + GeH2 → Ti(GeH2Br)Br3", "note": "Its own record has doubts.", "ωB97M-V": -106.8, "PW6B95-D3(BJ)": -111.5, "PBE0-D3(BJ)": -120.3, "r²SCAN-D4": -112.4}, {"member": "TiBr4 + SiCl2 → Ti(SiBrCl2)Br3", "note": "Its own record has doubts.", "ωB97M-V": -76.9, "PW6B95-D3(BJ)": -75.6, "PBE0-D3(BJ)": -88.6, "r²SCAN-D4": -74.0}, {"member": "TiBr4 + SiF2 → Ti(SiBrF2)Br3", "ωB97M-V": -62.0, "PW6B95-D3(BJ)": -61.1, "PBE0-D3(BJ)": -73.9, "r²SCAN-D4": -67.0}, {"member": "TiBr4 + SiH2 → Ti(SiH2Br)Br3", "note": "Its own record has doubts.", "ωB97M-V": -164.9, "PW6B95-D3(BJ)": -165.1, "PBE0-D3(BJ)": -175.0, "r²SCAN-D4": -163.2}, {"member": "TiBr4 + SiHCl → Ti(SiHBrCl)Br3", "note": "Its own record has doubts.", "ωB97M-V": -127.1, "PW6B95-D3(BJ)": -126.1, "PBE0-D3(BJ)": -137.5, "r²SCAN-D4": -124.8}], "agreement": {"margin": 4.0, "all methods": {"on_each_member's_sign": {"agree": 5, "disagree": 0}, "on_each_pair's_order": {"agree": 10, "disagree": 0}}, "PW6B95-D3(BJ) against ωB97M-V": {"on_each_member's_sign": {"agree": 5, "disagree": 0}, "on_each_pair's_order": {"agree": 10, "disagree": 0}, "mean_difference": -0.34, "mean_absolute_difference_as_percent_of_the_mean_size": 1.5, "mean_absolute_difference_in_changes_between_members_as_percent_of_their_mean_size": 5.2}, "PBE0-D3(BJ) against ωB97M-V": {"on_each_member's_sign": {"agree": 5, "disagree": 0}, "on_each_pair's_order": {"agree": 10, "disagree": 0}, "mean_difference": -11.5, "mean_absolute_difference_as_percent_of_the_mean_size": 10.7, "mean_absolute_difference_in_changes_between_members_as_percent_of_their_mean_size": 3.2}, "r²SCAN-D4 against ωB97M-V": {"on_each_member's_sign": {"agree": 5, "disagree": 0}, "on_each_pair's_order": {"agree": 10, "disagree": 0}, "mean_difference": -0.74, "mean_absolute_difference_as_percent_of_the_mean_size": 3.3, "mean_absolute_difference_in_changes_between_members_as_percent_of_their_mean_size": 9.5}}}, {"quantity": "the enthalpy of the fastest path's highest saddle over the free reactants at 298 K, in kJ/mol", "methods_and_checks": ["Single points in def2-TZVPD in PySCF, on ωB97X-D3(BJ) structures (or in a few cases ωB97X-V's) that the learned potential OrbMol-v2 proposed, with harmonic thermal terms. Each is one reaction of free molecules in the gas, which was listed by rule, and the pair may react faster in another way. Against measurements on small molecules, ωB97M-V missed three of our five marks. Its reaction enthalpies are off by 7 kJ/mol on average (8%) in 27 cases with no transition metal, which passed, and by 20 (24%) in 14 with one, which missed. Its 16 rates of abstraction are off threefold on average, which passed. Its 12 other rates are off twentyfold, and their changes between like cases by 106%, which missed. The worst are its only two of transition metals: Ti(NMe2)4 with NH3 is ten million times too slow, for no known reason, and Fe(CO)4 with H2, which changes spin, 20,000 times too fast. Its 20 activation energies are off by 7 kJ/mol (42%), which missed. In that order CCSD(T), which lacks that Ti case, is off by 6%, 16%, elevenfold, eightfold and 21%. Four more cases have no calculated rate. Nearly all the rates are of silanes and germanes, and none is of Mo, W, Ru, Rh or Ir, nor of an exchange between centres, a silylation, an addition to an oxo or a transfer of O."], "members": [{"member": "TiBr4 + GeH2 → Ti(GeH2Br)Br3", "note": "Its own record has doubts.", "ωB97M-V": -25.0, "PW6B95-D3(BJ)": -32.2, "PBE0-D3(BJ)": -34.4, "r²SCAN-D4": -34.6}, {"member": "TiBr4 + SiCl2 → Ti(SiBrCl2)Br3", "note": "Its own record has doubts.", "ωB97M-V": 26.5, "PW6B95-D3(BJ)": 7.8, "PBE0-D3(BJ)": 9.6, "r²SCAN-D4": 16.3}], "agreement": {"margin": 4.0, "all methods": {"on_each_member's_sign": {"agree": 2, "disagree": 0}, "on_each_pair's_order": {"agree": 1, "disagree": 0}}, "PW6B95-D3(BJ) against ωB97M-V": {"on_each_member's_sign": {"agree": 2, "disagree": 0}, "on_each_pair's_order": {"agree": 1, "disagree": 0}, "mean_difference": -13.0, "mean_absolute_difference_as_percent_of_the_mean_size": 50.3, "mean_absolute_difference_in_changes_between_members_as_percent_of_their_mean_size": 22.3}, "PBE0-D3(BJ) against ωB97M-V": {"on_each_member's_sign": {"agree": 2, "disagree": 0}, "on_each_pair's_order": {"agree": 1, "disagree": 0}, "mean_difference": -13.1, "mean_absolute_difference_as_percent_of_the_mean_size": 51.1, "mean_absolute_difference_in_changes_between_members_as_percent_of_their_mean_size": 14.6}, "r²SCAN-D4 against ωB97M-V": {"on_each_member's_sign": {"agree": 2, "disagree": 0}, "on_each_pair's_order": {"agree": 1, "disagree": 0}, "mean_difference": -9.9, "mean_absolute_difference_as_percent_of_the_mean_size": 38.4, "mean_absolute_difference_in_changes_between_members_as_percent_of_their_mean_size": 1.2}}}]}